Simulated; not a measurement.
{"formula": "NiIrSb", "space_group": "P4/nmm", "property": "plasma frequency and Fermi velocity", "method": {"name": "r²SCAN", "program": "The DFT code and BoltzTraP2 26.3.1", "known_error": "In our tests on 28 metals, its plasma frequencies missed the measured ones by 13% in the median and were mostly too high, most of all in the magnets Fe and FeSn, at 1.7 and 2.6 times the measured."}, "notes": ["BoltzTraP2 interpolated the bands from 1274 irreducible k-points. The sums over the Fermi surface are at 300 K, without spin–orbit coupling. The plasma frequency is Drude's, unscreened. All electrons are taken to have one mean free path λ, which isn't calculated. Correlations that make electrons heavier are left out."], "structure": {"origin_choice": 2, "cell": {"a": 3.801, "c": 6.417}, "sites": [["Ni", "2a", 0.75, 0.25, 0], ["Ir", "2c", 0.25, 0.25, 0.3446], ["Sb", "2c", 0.25, 0.25, 0.7426]], "relaxed_in": "r²SCAN", "starting_structure": "a guess, made by putting other elements into a known structure and scaling its cell"}, "values": {"plasma_frequency_eV": 3.22, "rms_fermi_velocity_1e5_m_per_s": 7.01, "resistivity_times_mean_free_path_1e-16_ohm_m2": 34.1, "lowest_plasma_frequency_eV": 2.79, "highest_plasma_frequency_eV": 3.41, "resistivity_times_mean_free_path_along_best_axis_1e-16_ohm_m2": 31.0, "resistivity_times_mean_free_path_along_worst_axis_1e-16_ohm_m2": 42.7}, "ground_state": {"method": "r²SCAN", "program": "dft", "energy_above_hull_meV_per_atom": 258, "magnetic_order": "none"}, "notes_on_the_results": {"notes": ["The plasma frequency is 3.41 eV in the ab plane and 2.79 along c, with a root mean square of 3.22. On their own k-mesh, these sums have 0.12 states per eV and atom at the Fermi level.", "The resistivity times λ is 31.0 × 10⁻¹⁶ Ω m² in the ab plane and 42.7 along c, with a harmonic mean of 34.1."]}, "run_times": {"this_property": ["r²SCAN single point with band energies, 5 runs (6 atoms, 486 k-points): from 11 s (bands at 84 k-points) to 29 s (bands at 320 k-points) on 4 vCPUs (AMD EPYC), summing to 1.7 min.", "r²SCAN single point with band energies, 2 runs (6 atoms, 486 k-points): 11 s (bands at 495 k-points) and 14 s (bands at 1,274 k-points) on 16 vCPUs (AMD EPYC).", "BoltzTraP2, band interpolation and Boltzmann transport, 4 runs (6 atoms, 4 bands): from 6 s (84 irreducible k-points) to 15 s (1,274 irreducible k-points) on 4 vCPUs (AMD EPYC), summing to 35 s.", "Together these used 16 vCPU-minutes."]}}